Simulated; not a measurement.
{"property": "segregation of a dopant, solute or vacancy to a planar fault", "host": "ZnO", "host_structure": "wurtzite", "fault": "I2 stacking fault on (0 0 0 1)", "guest": "In on a site of Zn, at a charge of +1", "series": ["Guests on sites of Zn at the I2 stacking fault on (0 0 0 1) in wurtzite ZnO"], "definition": "A segregation energy is that of the cell with the guest at a site, less that with it at the reference, 12.7 Å from the fault's middle. A negative one means that the fault binds the guest. The cell has a uniform background of opposite charge, and no free carriers. The record is for this charge alone, which needn't be the stable one. The fault is polar: in r²SCAN an electron's potential energy steps by −0.168 eV across it, as the height rises towards the cation face. So a positive guest lies 0.168 eV higher anywhere above the fault, until free carriers screen the step. Its energies are shifted to count from the crystal on the other side, with the repeated cell's own field taken out. Every method takes r²SCAN's step, so they agree more than they otherwise would.", "method": "r²SCAN, with plane waves and PAW, in a fixed periodic cell of 240 sites, in which the faults lie 26 Å apart and the guest 11.2 Å from its images. The learned potential PET-MAD, which knows no charge, relaxed 24 starts, with the guest or its neighbours pushed off each site. r²SCAN relaxed every atom, from each ideal site, shaken and without symmetry. The plane waves faded out smoothly about a cutoff of 540 eV, with Gaussian smearing of 0.01 eV, and energies are taken to zero width. The k-mesh was 2×2×1, shifted off Γ. The DFT code's search for lower electronic states ran on each final structure, and included magnetic ones. HSE06 and PBEsol repeated the main sites as single points on r²SCAN's structures, at 510 and 510 eV. The structures were scaled by 0.999 for PBEsol, which brings the pure host to that functional's own volume. There is no spin–orbit coupling, and no vibration or temperature. Neighbours are listed out to 2.40 Å, or to 1.22 times the nearest one's distance if that is more.", "known_errors": "No segregation energy has been checked against a measurement. Wider or longer cells moved ten guests' energies by 0.003 eV (3%) on average, and at most by 0.019. A search with about three times the starts, and harder shakes, changed one of 32 cases drawn at random by over 0.01 eV: an interstitial H, by 0.08. None of those guests had a lone pair.", "segregation_energy_on_the_site_nearest_the_fault's_middle_eV": {"r2SCAN": 0.117, "HSE06": 0.109, "PBEsol": 0.117}, "agreement": "The methods agree on the sign. They span 0.008, or 7% of their mean size.", "lowest_site_near_the_fault": {"height_ang": -4.91, "segregation_energy_eV": {"r2SCAN": 0.001, "HSE06": -0.01, "PBEsol": 0.008}}, "sites": [{"height_ang": 0.32, "segregation_energy_eV": {"r2SCAN": 0.117, "HSE06": 0.109, "PBEsol": 0.117}, "r2SCAN": {"without_the_guest": {"stacking": "cubic", "neighbours_ang": "3 O at 1.972, 1 O at 1.982", "bader_charge_e": 1.28}, "neighbours_ang": "3 O at 2.059, 1 O at 2.068", "move_off_the_site_ang": 0.02, "bader_charge_e": 1.82, "gap_on_a_mesh_that_misses_the_band_edges_eV": 1.51}}, {"height_ang": -2.3, "segregation_energy_eV": {"r2SCAN": 0.015, "HSE06": 0.004, "PBEsol": 0.022}, "r2SCAN": {"without_the_guest": {"stacking": "cubic", "neighbours_ang": "3 O at 1.972, 1 O at 1.982", "bader_charge_e": 1.29}, "neighbours_ang": "3 O at 2.057, 1 O at 2.075", "move_off_the_site_ang": 0.05, "bader_charge_e": 1.83, "gap_on_a_mesh_that_misses_the_band_edges_eV": 1.57}}, {"height_ang": 2.93, "segregation_energy_eV": {"r2SCAN": 0.189}, "r2SCAN": {"without_the_guest": {"stacking": "hexagonal", "neighbours_ang": "3 O at 1.972, 1 O at 1.977", "bader_charge_e": 1.28}, "neighbours_ang": "3 O at 2.058, 1 O at 2.064", "move_off_the_site_ang": 0.02, "bader_charge_e": 1.83, "gap_on_a_mesh_that_misses_the_band_edges_eV": 1.49}}, {"height_ang": -4.91, "segregation_energy_eV": {"r2SCAN": 0.001, "HSE06": -0.01, "PBEsol": 0.008}, "r2SCAN": {"without_the_guest": {"stacking": "hexagonal", "neighbours_ang": "3 O at 1.971, 1 O at 1.977", "bader_charge_e": 1.29}, "neighbours_ang": "3 O at 2.056, 1 O at 2.071", "move_off_the_site_ang": 0.05, "bader_charge_e": 1.84, "gap_on_a_mesh_that_misses_the_band_edges_eV": 1.62}}, {"height_ang": 10.75, "segregation_energy_eV": {"r2SCAN": 0.168}, "r2SCAN": {"without_the_guest": {"stacking": "hexagonal", "neighbours_ang": "3 O at 1.971, 1 O at 1.977", "bader_charge_e": 1.29}, "neighbours_ang": "3 O at 2.056, 1 O at 2.070", "move_off_the_site_ang": 0.05, "bader_charge_e": 1.84, "gap_on_a_mesh_that_misses_the_band_edges_eV": 1.57}}, {"height_ang": -12.73, "role": "the reference", "stands_at_eV": 0.0, "r2SCAN": {"without_the_guest": {"stacking": "hexagonal", "neighbours_ang": "3 O at 1.971, 1 O at 1.977", "bader_charge_e": 1.29}, "neighbours_ang": "3 O at 2.056, 1 O at 2.070", "move_off_the_site_ang": 0.05, "bader_charge_e": 1.84, "gap_on_a_mesh_that_misses_the_band_edges_eV": 1.62}}], "clean_fault_r2SCAN": {"energy_mJ_per_m2": 68.4, "expansion_along_the_normal_ang": 0.025, "volume_for_each_site_ang3": 11.82}, "perfect_crystal_r2SCAN": {"space_group": "P6_3mc (186)", "unstrained_cell_to_which_the_indices_refer": {"a_ang": 3.236, "b_ang": 3.236, "c_ang": 5.212, "alpha": 90.0, "beta": 90.0, "gamma": 120.0}, "bulk_modulus_at_fixed_shape_and_sites_GPa": 150, "unstrained_gap_eV": 1.26}, "structures_r2SCAN": {"about": "The atoms are those nearest the guest, in Å from it, with z along the fault's normal.", "cell_ang": [[9.707, -5.604, 0.0], [0.0, 11.208, 0.0], [-1.618, -0.934, 26.083]], "at_a_height_of_0.32_ang": ["In 0.000 0.000 0.000", "O -1.690 -0.976 -0.655", "O 0.000 1.952 -0.655", "O 1.690 -0.976 -0.655", "O 0.001 -0.001 2.068", "Zn 1.651 -0.953 -2.687", "Zn -1.651 -0.953 -2.687", "Zn 0.000 1.907 -2.687", "Zn -1.662 0.959 2.689", "Zn 1.663 0.959 2.689", "Zn 0.001 -1.921 2.688", "Zn 1.659 2.862 0.020", "Zn 3.308 0.005 0.020", "Zn -1.649 -2.868 0.019", "Zn 1.650 -2.868 0.020", "Zn -3.308 0.005 0.020", "Zn -1.659 2.862 0.020"], "at_the_reference": ["In 0.000 0.000 0.000", "O -1.696 -0.979 -0.625", "O 1.696 -0.979 -0.625", "O 0.000 1.959 -0.625", "O 0.000 0.000 2.070", "O 0.000 0.000 -3.124", "Zn -1.660 -0.958 -2.648", "Zn 1.660 -0.958 -2.648", "Zn 0.000 1.916 -2.648", "Zn 1.658 2.864 0.046", "Zn 3.309 0.004 0.046", "Zn -1.651 -2.868 0.046", "Zn 1.651 -2.868 0.046", "Zn -3.309 0.004 0.046", "Zn -1.658 2.864 0.046", "Zn -1.659 -0.957 2.704", "Zn 1.659 -0.957 2.704", "Zn 0.000 1.916 2.704"]}, "run_times": ["r²SCAN relaxation of the perfect crystal, in the DFT code (4 atoms): 13 s on 8 vCPUs (AMD EPYC).", "r²SCAN relaxation of a fault, with single points of it and of the perfect crystal, in the DFT code, 2 runs (20 to 36 atoms): 61 to 100 s each on 16 vCPUs (AMD EPYC).", "a search of a guest's sites and forms on the learned potential PET-MAD (240 atoms): 144 s on 16 vCPUs (AMD EPYC).", "r²SCAN runs of the wide cell without a guest, in the DFT code, 2 runs (240 atoms): 51 to 207 s each on 16 vCPUs (AMD EPYC).", "r²SCAN relaxation and single point of a guest at one site, in the DFT code, 6 runs (240 atoms): 402 to 784 s each on 16 vCPUs (AMD EPYC, Intel Xeon).", "HSE06 single points on r²SCAN's structures, in the DFT code (240 atoms): 112 s on one H100.", "PBEsol search for the perfect crystal's volume, in the DFT code (4 atoms): 4 s on 8 vCPUs (AMD EPYC).", "PBEsol single points on r²SCAN's structures, in the DFT code, 4 runs (240 atoms): 316 to 687 s each on 16 vCPUs (AMD EPYC 9755, Intel Xeon)."]}